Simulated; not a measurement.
{"series": "Adsorption of Pt(MeCp)Me3 on bare oxides", "what_changes": "the oxide", "about": "These values are gathered from the members' own records, and the series may have further members that aren't given here. A pair of members is compared in the methods that have both. The methods disagree on it if two put it in opposite orders, each by more than any stated margin, and it's otherwise too close to tell if one is within that margin. Signs are counted likewise. A percentage is null where the mean size is within the margin. Agreement between methods doesn't show that they're right.", "quantities": [{"quantity": "adsorption energy, in eV", "methods_and_checks": ["Plane-wave PAW DFT, with one adsorbate in a periodic slab's cell. A learned potential proposed the poses, r²SCAN+rVV10 relaxed the best, and the other functionals took its lowest structure, which they relaxed again on metals and left as it was elsewhere, so another form may be lower in them. Each value is for the lowest structure found in which the adsorbate stays whole, counted from the clean slab and the free adsorbate, and is negative for binding. A member that reacted in every start, or in effect in its lowest structure, is missing. Reactions weren't searched for and no barrier was calculated, so a member with no remark on a lower product may be only metastable too. Members can also differ in their cell, as each one's coverage shows, and unlike surfaces in their slab's thickness and in how fully they're ended."], "members": [{"member": "bare MgO(100)", "note": "0.7 per nm²; no bond to the surface; its class is unchecked against measurements", "r²SCAN+rVV10": -0.73, "rev-vdW-DF2": -0.56, "RPBE-D3": -1.04, "HSE06-D3": -1.08, "ωB97M-V": -0.77}, {"member": "bare α-Al₂O₃(0001)", "note": "0.7 per nm²; C bonded to the surface's Al at 2.20 Å; its class is unchecked against measurements", "r²SCAN+rVV10": -1.3, "rev-vdW-DF2": -1.12, "RPBE-D3": -1.2, "HSE06-D3": -1.46, "ωB97M-V": -1.31}, {"member": "bare anatase TiO₂(101)", "note": "0.9 per nm²; C partly bonded to the surface's Ti at 2.96 Å; its class is unchecked against measurements", "r²SCAN+rVV10": -0.89, "rev-vdW-DF2": -0.67, "RPBE-D3": -0.93, "HSE06-D3": -1.1, "ωB97M-V": -0.94}, {"member": "bare Cu₂O(111)", "note": "0.8 per nm²; Pt bonded to the surface's Cu at 2.62 Å, with 4 Pt–C bonds much stretched; counted from another form of the clean slab, 0.11 eV below its first in r²SCAN+rVV10; its class is unchecked against measurements; its own record has a doubt", "r²SCAN+rVV10": -1.68, "rev-vdW-DF2": -1.2, "RPBE-D3": -2.06, "HSE06-D3": -1.9, "ωB97M-V": -1.58}, {"member": "bare wurtzite ZnO(10-10)", "note": "0.7 per nm²; C bonded to the surface's Zn at 2.14 Å, with 3 Pt–C bonds much stretched; its class is unchecked against measurements; its own record has a doubt", "r²SCAN+rVV10": -1.47, "rev-vdW-DF2": -1.04, "RPBE-D3": -1.8, "HSE06-D3": -1.41, "ωB97M-V": -1.26}, {"member": "bare β-Ga₂O₃(010)", "note": "0.7 per nm²; C bonded to the surface's Ga at 2.02 Å, with 4 Pt–C bonds much stretched; counted from a metastable form of the clean slab; its class is unchecked against measurements; its own record has a doubt", "r²SCAN+rVV10": -1.72, "rev-vdW-DF2": -1.26, "RPBE-D3": -1.39, "HSE06-D3": -1.67, "ωB97M-V": -1.57}, {"member": "bare monoclinic ZrO₂(-111)", "note": "0.8 per nm²; H partly bonded to the surface's Zr at 2.50 Å; its class is unchecked against measurements", "r²SCAN+rVV10": -1.09, "rev-vdW-DF2": -0.84, "RPBE-D3": -0.95, "HSE06-D3": -1.31, "ωB97M-V": -1.18}, {"member": "bare bixbyite In₂O₃(111)", "note": "0.6 per nm²; no bond to the surface; its class is unchecked against measurements", "r²SCAN+rVV10": -1.29, "rev-vdW-DF2": -0.99, "RPBE-D3": -0.96, "HSE06-D3": -1.32, "ωB97M-V": -1.29}, {"member": "bare hexagonal La₂O₃(0001)", "note": "0.8 per nm²; C partly bonded to the surface's La at 3.31 Å; its class is unchecked against measurements", "r²SCAN+rVV10": -0.81, "rev-vdW-DF2": -0.63, "RPBE-D3": -0.69, "HSE06-D3": -1.08, "ωB97M-V": -0.83}, {"member": "bare monoclinic HfO₂(-111)", "note": "0.8 per nm²; C bonded to the surface's Hf at 2.89 Å; its class is unchecked against measurements", "r²SCAN+rVV10": -1.14, "rev-vdW-DF2": -0.86, "RPBE-D3": -0.96, "HSE06-D3": -1.33, "ωB97M-V": -1.2}], "agreement": {"margin": 0.05, "all methods": {"on_each_member's_sign": {"agree": 10, "disagree": 0}, "on_each_pair's_order": {"agree": 28, "disagree": 8, "too_close_to_tell": 9}}, "rev-vdW-DF2 against r²SCAN+rVV10": {"on_each_member's_sign": {"agree": 10, "disagree": 0}, "on_each_pair's_order": {"agree": 39, "disagree": 1, "too_close_to_tell": 5}, "mean_difference": 0.295, "mean_absolute_difference_as_percent_of_the_mean_size": 24.3, "mean_absolute_difference_in_changes_between_members_as_percent_of_their_mean_size": 33.6}, "RPBE-D3 against r²SCAN+rVV10": {"on_each_member's_sign": {"agree": 10, "disagree": 0}, "on_each_pair's_order": {"agree": 31, "disagree": 6, "too_close_to_tell": 8}, "mean_difference": 0.014, "mean_absolute_difference_as_percent_of_the_mean_size": 18.6, "mean_absolute_difference_in_changes_between_members_as_percent_of_their_mean_size": 75.1}, "HSE06-D3 against r²SCAN+rVV10": {"on_each_member's_sign": {"agree": 10, "disagree": 0}, "on_each_pair's_order": {"agree": 36, "disagree": 0, "too_close_to_tell": 9}, "mean_difference": -0.154, "mean_absolute_difference_as_percent_of_the_mean_size": 14.5, "mean_absolute_difference_in_changes_between_members_as_percent_of_their_mean_size": 37.9}, "ωB97M-V against r²SCAN+rVV10": {"on_each_member's_sign": {"agree": 10, "disagree": 0}, "on_each_pair's_order": {"agree": 40, "disagree": 0, "too_close_to_tell": 5}, "mean_difference": 0.019, "mean_absolute_difference_as_percent_of_the_mean_size": 6.0, "mean_absolute_difference_in_changes_between_members_as_percent_of_their_mean_size": 27.0}}}]}